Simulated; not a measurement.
{"material": "amorphous Si₆₈Ta₃₂ oxide", "family": "silicate, aluminate and oxynitride glasses", "design": {"Al": 0, "Mg": 0, "Sr": 0, "La": 0, "Y": 0, "Sc": 0, "Ta": 32, "Ti": 0, "nitrogen": 0}, "nominal_atomic_percent": {"Si": 21.52, "Ta": 10.13, "O": 68.35}, "method": "One small cell of this glass, which a learned potential quenched from the melt. r²SCAN in the DFT code relaxed the atoms without spin, in a cell whose volume the potential had set, and HSE06 was run on the result. A gap lies between a cell's highest filled and lowest empty levels at Γ, so tail and defect states count. The formation energy is from the elements' crystals and O₂ and N₂ molecules, with no correction. The quench is many orders of magnitude faster than any real melt's, and the glass has no hydrogen or pores, so a deposited film may be denser or lighter. This composition may crystallise or unmix when it is really melted.", "check_against_measurements": "None of these values has been checked against measurements.", "atoms_in_the_cell": {"O": 54, "Si": 17, "Ta": 8}, "shows_crystalline_order": false, "formation_energy_ev_per_atom": -2.909, "r2scan_gap_ev": 3.36, "hse06_gap_ev": 4.532, "relaxation": {"converged": true, "steps": 7, "energy_change_ev": -0.184, "largest_force_left_ev_per_angstrom": 0.046}, "structure_from_the_learned_potential": {"cubic_cell_side_angstrom": 10.741, "positions_angstrom": {"O": [[9.33, 4.121, 6.373], [9.547, 2.31, 3.368], [0.243, 6.938, 9.211], [0.782, 6.131, 5.863], [8.817, 5.421, 4.388], [5.091, 7.08, 2.684], [1.673, 9.831, 1.865], [2.404, 7.188, 7.933], [1.057, 3.321, 5.387], [2.887, 3.215, 10.035], [2.085, 8.37, 10.305], [8.936, 8.598, 10.003], [0.754, 4.225, 0.611], [5.516, 0.335, 0.626], [0.869, 9.465, 4.114], [8.834, 9.541, 7.621], [6.907, 4.751, 7.351], [6.244, 5.361, 4.445], [0.044, 4.808, 3.094], [6.065, 6.851, 8.597], [3.138, 4.864, 6.074], [6.971, 4.753, 10.09], [9.581, 6.502, 0.582], [8.602, 6.249, 8.791], [4.499, 0.954, 8.8], [6.775, 9.927, 9.385], [9.188, 8.617, 5.234], [2.532, 7.885, 4.741], [3.134, 4.287, 1.721], [10.12, 7.722, 2.991], [9.216, 10.34, 3.314], [2.879, 2.424, 7.084], [10.221, 1.879, 0.541], [6.758, 8.495, 6.533], [9.022, 0.566, 9.43], [3.834, 9.407, 3.092], [4.384, 2.082, 2.157], [0.879, 1.492, 8.975], [4.605, 7.138, 6.399], [0.319, 10.244, 10.502], [4.645, 8.987, 8.276], [6.702, 2.584, 0.776], [6.129, 4.791, 1.869], [2.858, 0.045, 10.279], [8.691, 4.236, 1.507], [2.509, 5.798, 10.202], [4.595, 8.631, 0.511], [3.369, 3.013, 4.299], [1.606, 2.372, 2.464], [7.397, 2.694, 4.99], [2.579, 7.552, 2.212], [7.772, 0.057, 5.55], [6.731, 1.043, 2.848], [7.602, 6.754, 2.57]], "Si": [[10.062, 9.078, 3.917], [1.762, 9.773, 0.278], [2.662, 3.352, 5.732], [1.82, 7.06, 9.442], [2.33, 4.431, 0.295], [8.107, 9.339, 6.213], [9.517, 7.108, 9.814], [2.21, 8.873, 3.256], [6.21, 5.993, 2.939], [10.479, 0.905, 10.006], [4.114, 8.168, 2.017], [7.175, 4.112, 0.831], [5.539, 7.906, 7.461], [3.138, 2.945, 2.684], [7.115, 5.626, 8.728], [8.365, 9.848, 9.138], [5.787, 1.546, 1.609]], "Ta": [[8.173, 1.087, 3.988], [10.653, 3.057, 1.927], [2.764, 6.74, 6.143], [10.588, 4.762, 5.133], [4.935, 10.033, 9.903], [7.531, 4.432, 5.575], [2.811, 1.741, 8.904], [9.354, 6.122, 2.389]]}}, "structure_relaxed_by_dft": {"cubic_cell_side_angstrom": 10.741, "positions_angstrom": {"O": [[9.332, 4.181, 6.375], [9.564, 2.344, 3.431], [0.25, 6.888, 9.19], [0.779, 6.107, 5.811], [8.825, 5.394, 4.336], [5.073, 7.06, 2.68], [1.75, 9.861, 1.852], [2.378, 7.223, 7.913], [1.074, 3.302, 5.36], [2.965, 3.214, 10.02], [2.073, 8.347, 10.315], [8.956, 8.584, 9.944], [0.776, 4.137, 0.555], [5.512, 0.317, 0.649], [0.868, 9.457, 4.095], [8.808, 9.647, 7.618], [6.914, 4.758, 7.341], [6.254, 5.364, 4.433], [0.057, 4.842, 3.051], [6.109, 6.856, 8.604], [3.132, 4.844, 6.055], [6.96, 4.744, 10.089], [9.613, 6.534, 0.58], [8.619, 6.21, 8.8], [4.521, 0.969, 8.854], [6.777, 9.902, 9.424], [9.2, 8.669, 5.267], [2.532, 7.872, 4.75], [3.121, 4.284, 1.706], [10.051, 7.761, 3.008], [9.212, 10.39, 3.358], [2.876, 2.4, 7.06], [10.201, 1.814, 0.627], [6.77, 8.5, 6.542], [9.007, 0.571, 9.491], [3.831, 9.383, 3.141], [4.356, 2.067, 2.121], [0.882, 1.531, 9.078], [4.621, 7.111, 6.415], [0.305, 10.207, 10.513], [4.668, 8.961, 8.302], [6.711, 2.57, 0.76], [6.101, 4.767, 1.858], [2.851, 0.027, 10.225], [8.689, 4.243, 1.495], [2.521, 5.783, 10.176], [4.549, 8.655, 0.549], [3.392, 3.01, 4.285], [1.577, 2.406, 2.481], [7.388, 2.727, 5.003], [2.557, 7.558, 2.228], [7.736, 0.079, 5.52], [6.719, 1.064, 2.856], [7.589, 6.717, 2.514]], "Si": [[10.05, 9.109, 3.937], [1.769, 9.769, 0.271], [2.666, 3.335, 5.715], [1.825, 7.055, 9.427], [2.339, 4.417, 0.269], [8.09, 9.383, 6.218], [9.531, 7.088, 9.799], [2.208, 8.886, 3.244], [6.197, 5.98, 2.925], [10.476, 0.885, 10.057], [4.087, 8.165, 2.049], [7.171, 4.106, 0.83], [5.557, 7.894, 7.466], [3.13, 2.945, 2.675], [7.127, 5.609, 8.727], [8.355, 9.862, 9.151], [5.783, 1.543, 1.594]], "Ta": [[8.161, 1.134, 3.993], [10.626, 3.073, 1.929], [2.783, 6.73, 6.138], [10.601, 4.732, 5.112], [4.914, 10.03, 9.913], [7.553, 4.461, 5.564], [2.82, 1.741, 8.893], [9.355, 6.144, 2.385]]}}, "run_times": ["a learned potential's quench at 7 K/ps in LAMMPS, 4 melts to a run, 4 runs (398 atoms): 3,647 to 3,744 s each on 4 vCPUs (AMD EPYC).", "a learned potential's quench of 6 small cells in LAMMPS (79 atoms): 218 s on 4 vCPUs (AMD EPYC).", "r²SCAN relaxation, 6 runs (79 atoms): 24 to 43 s each on 16 vCPUs (AMD EPYC, Intel Xeon).", "r²SCAN single point, 6 runs (79 atoms): 5 to 11 s each on 16 vCPUs (AMD EPYC).", "HSE06 single point, 6 runs (79 atoms): 13 to 41 s each on 16 vCPUs (AMD EPYC, Intel Xeon)."]}